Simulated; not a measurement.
{"formula": "La3YTe6", "space_group": "Pnnm", "property": "Bader charges", "method": {"name": "r²SCAN+rVV10, with Bader's analysis of the density", "program": "our DFT code", "known_error": "In our tests on over 100 crystals, our DFT code's and VASP's mean charges of an element differed by 0.01 e in the median, and by about 0.3 e at most, in perchlorates, where our DFT code's match a calculation with all the electrons."}, "notes": ["Sites are numbered by element in the order of the structure's list, and are given only where an element's atoms differ by 0.05 e or more.", "A Bader charge is not an oxidation state: in a salt it's usually smaller, and in an alloy it also counts how the atoms share the space.", "Our own script averages the atoms' charges, and gives any maximum of the density on a bond between two like atoms of a non-metal or metalloid to those atoms.", "The values leave out spin–orbit coupling.", "The remaining notes are on the crystal's structure and ground state.", "The ground state's band edges weren't searched for again with spin–orbit coupling, so its gap with that may be too wide. The ground state's two gaps alone don't show whether spin–orbit coupling has inverted the bands.", "With spin–orbit coupling a gap in r²SCAN+rVV10 is usually too narrow, unless the bands are inverted, so it needn't be nearer the real one than the gap without."], "caution": "The crystal's structure or ground state is in some doubt; see the notes after the results.", "values": {"mean_charges_e": {"La": 1.73, "Y": 1.84, "Te": -1.17}, "charges_of_unlike_sites_e": {"Te1": -1.14, "Te2": -1.13, "Te3": -1.12, "Te4": -1.22, "Te5": -1.2, "Te6": -1.22}, "mean_basin_volumes_Å3": {"La": 23.4, "Y": 16.1, "Te": 41.6}}, "structure": {"cell": {"a": 15.744, "b": 19.221, "c": 4.44}, "sites": [["La", "4g", 0.2499, 0.1, 0], ["La", "4g", 0.3212, 0.8493, 0], ["La", "4g", 0.4499, 0.2803, 0], ["Y", "2a", 0, 0, 0], ["Y", "2c", 0, 0.5, 0], ["Te", "4g", 0.1044, 0.2445, 0], ["Te", "4g", 0.1262, 0.8878, 0], ["Te", "4g", 0.1885, 0.7112, 0], ["Te", "4g", 0.1909, 0.4765, 0], ["Te", "4g", 0.4072, 0.581, 0], ["Te", "4g", 0.4745, 0.1075, 0]], "relaxed_in": "r²SCAN+rVV10", "starting_structure": "a guess, made by putting other elements into another crystal's structure, and relaxing or resizing it with learned potentials"}, "ground_state": {"method": "r²SCAN+rVV10", "program": "our DFT code", "energy_above_hull_meV_per_atom": 0, "magnetic_order": "none"}, "notes_on_the_results": {"notes": ["The remaining notes are on the crystal's structure and ground state.", "In r²SCAN+rVV10, a gap as narrow as this crystal's is often half the real one, or less."]}, "run_times": {"this_property": ["Our DFT code, r²SCAN+rVV10 single point with Bader charges (40 atoms, 28 k-points): 96 s on 16 vCPUs (Intel Xeon)."]}}